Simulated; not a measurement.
{"series": "Mo clusters on Co(0001)", "what_changes": "the number of atoms", "about": "These values are gathered from the members' own records, and the series may have further members that aren't given here. A pair of members is compared in the methods that have both. The methods disagree on it if two put it in opposite orders, each by more than any stated margin, and it's otherwise too close to tell if one is within that margin. Signs are counted likewise. A percentage is null where the mean size is within the margin. Agreement between methods doesn't show that they're right.", "quantities": [{"quantity": "binding of the last atom, against a lone adatom, in eV", "methods_and_checks": ["Slab DFT in our DFT code, on the lowest flat and heaped clusters that a search with learned potentials and DFT found. Each semilocal method relaxed those, and any hybrid's or VASP's values are single points. A positive binding is a gain. One that breaks or much stretches a bond of the slab counts as reacted, and is used only where no other was found, or where most clusters react. A cluster is heaped if an atom sits on top of others, or stands over 1.2 Å above one and clearly further from the slab, so an upright one counts. Any other is called flat, and can be tilted, puckered or even three-dimensional. Either may be a saddle. This method missed our own marks against measurements. In r²SCAN+rVV10, dimers' binding on metals had a median error of 47% (0.09 eV; always guessing the measured median gives 34%), too strong in 6 of 14, with the right sign in 10 of 11 changes over 0.1 eV. Lone atoms' binding, nearly all on metals, had a median error of 26% (0.53 eV; always guessing the measured median gives 15%), too strong in 21 of 26, with the right sign in 48 of 62 changes over 0.1 eV. Whether the flat cluster of six is the lower gave the observed wetting in 50 of 59 pairs, and wrongly said 'wets' in 9 and 'does not wet' in 0, while guessing that metals alone are wetted gets 50. No nitride, silica or passivated face was among these. The search can miss a form's lowest cluster, and the slab, its mesh or a sheet's cell can be too small. A search of twice the effort from another seed, on 25 random pairs whose surface mostly stays intact, ended over 0.1 eV lower for 8 of 129 structures and as much higher for 1 (by at most 1.2 eV, or 11% of that one's binding against free atoms). It found 6 forms that the first hadn't, and missed 3. With a denser mesh (and a metal one layer thicker) or a wider sheet, the binding per atom of 12 clusters of four against free atoms moved by at most 0.09 eV (2%). Heaped less flat moved by at most 0.11 eV (10% of its mean size), but for one case whose new search missed the lowest heap, by 2.0 eV."], "members": [{"member": "2 atoms", "RPBE": 1.0, "r²SCAN+rVV10": 1.35}, {"member": "3 atoms", "RPBE": 1.39, "r²SCAN+rVV10": 1.47}, {"member": "4 atoms", "RPBE": 1.24, "r²SCAN+rVV10": 1.64}, {"member": "5 atoms", "note": "Its own record lists doubts.", "RPBE": 0.87, "r²SCAN+rVV10": 0.87}, {"member": "6 atoms", "note": "Its own record lists doubts.", "RPBE": 1.51, "r²SCAN+rVV10": 1.9}], "agreement": {"margin": 0.05, "r²SCAN+rVV10 against RPBE": {"on_each_member's_sign": {"agree": 5, "disagree": 0}, "on_each_pair's_order": {"agree": 9, "disagree": 1}, "mean_difference": 0.244, "mean_absolute_difference_as_percent_of_the_mean_size": 20.3, "mean_absolute_difference_in_changes_between_members_as_percent_of_their_mean_size": 66.5}}}, {"quantity": "energy per atom over the bulk metal, in eV", "methods_and_checks": ["Slab DFT in our DFT code, on the lowest flat and heaped clusters that a search with learned potentials and DFT found. Each semilocal method relaxed those, and any hybrid's or VASP's values are single points. A positive binding is a gain. One that breaks or much stretches a bond of the slab counts as reacted, and is used only where no other was found, or where most clusters react. A cluster is heaped if an atom sits on top of others, or stands over 1.2 Å above one and clearly further from the slab, so an upright one counts. Any other is called flat, and can be tilted, puckered or even three-dimensional. Either may be a saddle. This method missed our own marks against measurements. In r²SCAN+rVV10, dimers' binding on metals had a median error of 47% (0.09 eV; always guessing the measured median gives 34%), too strong in 6 of 14, with the right sign in 10 of 11 changes over 0.1 eV. Lone atoms' binding, nearly all on metals, had a median error of 26% (0.53 eV; always guessing the measured median gives 15%), too strong in 21 of 26, with the right sign in 48 of 62 changes over 0.1 eV. Whether the flat cluster of six is the lower gave the observed wetting in 50 of 59 pairs, and wrongly said 'wets' in 9 and 'does not wet' in 0, while guessing that metals alone are wetted gets 50. No nitride, silica or passivated face was among these. The search can miss a form's lowest cluster, and the slab, its mesh or a sheet's cell can be too small. A search of twice the effort from another seed, on 25 random pairs whose surface mostly stays intact, ended over 0.1 eV lower for 8 of 129 structures and as much higher for 1 (by at most 1.2 eV, or 11% of that one's binding against free atoms). It found 6 forms that the first hadn't, and missed 3. With a denser mesh (and a metal one layer thicker) or a wider sheet, the binding per atom of 12 clusters of four against free atoms moved by at most 0.09 eV (2%). Heaped less flat moved by at most 0.11 eV (10% of its mean size), but for one case whose new search missed the lowest heap, by 2.0 eV."], "members": [{"member": "2 atoms", "RPBE": 1.74, "r²SCAN+rVV10": 1.93}, {"member": "3 atoms", "RPBE": 1.44, "r²SCAN+rVV10": 1.66}, {"member": "4 atoms", "RPBE": 1.33, "r²SCAN+rVV10": 1.49}, {"member": "5 atoms", "note": "Its own record lists doubts.", "RPBE": 1.34, "r²SCAN+rVV10": 1.53}, {"member": "6 atoms", "note": "Its own record lists doubts.", "RPBE": 1.24, "r²SCAN+rVV10": 1.39}], "agreement": {"margin": 0.04, "r²SCAN+rVV10 against RPBE": {"on_each_member's_sign": {"agree": 5, "disagree": 0}, "on_each_pair's_order": {"agree": 9, "disagree": 0, "too_close_to_tell": 1}, "mean_difference": 0.182, "mean_absolute_difference_as_percent_of_the_mean_size": 12.8, "mean_absolute_difference_in_changes_between_members_as_percent_of_their_mean_size": 15.3}}}, {"quantity": "heaped less flat, for the whole cluster (positive if flat is lower), in eV", "methods_and_checks": ["Slab DFT in our DFT code, on the lowest flat and heaped clusters that a search with learned potentials and DFT found. Each semilocal method relaxed those, and any hybrid's or VASP's values are single points. A positive binding is a gain. One that breaks or much stretches a bond of the slab counts as reacted, and is used only where no other was found, or where most clusters react. A cluster is heaped if an atom sits on top of others, or stands over 1.2 Å above one and clearly further from the slab, so an upright one counts. Any other is called flat, and can be tilted, puckered or even three-dimensional. Either may be a saddle. This method missed our own marks against measurements. In r²SCAN+rVV10, dimers' binding on metals had a median error of 47% (0.09 eV; always guessing the measured median gives 34%), too strong in 6 of 14, with the right sign in 10 of 11 changes over 0.1 eV. Lone atoms' binding, nearly all on metals, had a median error of 26% (0.53 eV; always guessing the measured median gives 15%), too strong in 21 of 26, with the right sign in 48 of 62 changes over 0.1 eV. Whether the flat cluster of six is the lower gave the observed wetting in 50 of 59 pairs, and wrongly said 'wets' in 9 and 'does not wet' in 0, while guessing that metals alone are wetted gets 50. No nitride, silica or passivated face was among these. The search can miss a form's lowest cluster, and the slab, its mesh or a sheet's cell can be too small. A search of twice the effort from another seed, on 25 random pairs whose surface mostly stays intact, ended over 0.1 eV lower for 8 of 129 structures and as much higher for 1 (by at most 1.2 eV, or 11% of that one's binding against free atoms). It found 6 forms that the first hadn't, and missed 3. With a denser mesh (and a metal one layer thicker) or a wider sheet, the binding per atom of 12 clusters of four against free atoms moved by at most 0.09 eV (2%). Heaped less flat moved by at most 0.11 eV (10% of its mean size), but for one case whose new search missed the lowest heap, by 2.0 eV."], "members": [{"member": "4 atoms", "RPBE": 1.09, "r²SCAN+rVV10": 1.6}, {"member": "5 atoms", "note": "Its own record lists doubts.", "RPBE": 0.5, "r²SCAN+rVV10": 0.5}, {"member": "6 atoms", "note": "Its own record lists doubts.", "RPBE": 0.48, "r²SCAN+rVV10": 0.61}], "agreement": {"margin": 0.05, "r²SCAN+rVV10 against RPBE": {"on_each_member's_sign": {"agree": 3, "disagree": 0}, "on_each_pair's_order": {"agree": 2, "disagree": 0, "too_close_to_tell": 1}, "mean_difference": 0.213, "mean_absolute_difference_as_percent_of_the_mean_size": 30.9, "mean_absolute_difference_in_changes_between_members_as_percent_of_their_mean_size": 83.6}}}]}